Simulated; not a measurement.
{"formula": "OsCl3", "space_group": "R-3m", "property": "orbital make-up of the electronic states", "method": {"name": "r²SCAN+rVV10, with Löwdin's projections of the states", "program": "our DFT code", "known_error": "In our tests on 61 crystals, our DFT code and VASP agreed within 0.05 eV on a centre and 1 point on a share nine times in ten, but another choice of orbitals often changes a share by 10 to 60% of itself, and typically moves a centre by 0.1 eV, or by 0.3 for an early metal's d and 0.7 for a metal's p."}, "notes": ["Our DFT code projects the states on free atoms' orbitals, made orthogonal by Löwdin's method, and our own script averages over energy, so counts and shares are approximate.", "A shell's centre is the mean energy of the middle 80% of its filled states, over all its element's atoms, and its marks are the means around their 10% and 90% points. Its count includes its share of the bonds, so a formally empty shell has one too.", "Energies are from the valence-band top, and states are counted down to −12 eV, or −17 for Cl 3p. A shell may have gaps between its marks, so its centre is a mean and needn't be a level. Weight in a distant band can pull a mark far out, and the centre too.", "The shares of the highest filled and the lowest empty state are means over any states that are degenerate with them. Those within 0.3 eV can differ, since a flatter band nearby can outweigh that state.", "The rest of the states lies in shells that aren't named, such as most elements' outer s, or in no orbital, as between the atoms. Most metals' empty p shells aren't projected on, so their neighbours' counts and shares take in part of that weight.", "These states are calculated without spin–orbit coupling, which would split Os 5d.", "The remaining notes are on the crystal's structure and ground state.", "Without a U, the gap in r²SCAN+rVV10 of a compound with moments on an open d shell can be several times too narrow.", "The magnetic orders were compared without spin–orbit coupling, which is strong on Os, and can change which is lowest.", "r²SCAN+rVV10 can choose the wrong magnetic order, or give one to a crystal that really has none."], "caution": "The crystal's structure or ground state is in some doubt; see the notes after the results.", "values": {"filled_shells": {"Os 5d": {"electrons_per_atom": 6.3, "centre_eV": -3.91, "lower_mark_eV": -6.7, "upper_mark_eV": -0.5}, "Cl 3p": {"electrons_per_atom": 5.3, "centre_eV": -3.93, "lower_mark_eV": -6.5, "upper_mark_eV": -1.7}}, "shares_within_0.3_eV_of_the_valence_band_top_percent": {"Os 5d": 61, "Cl 3p": 38, "the rest": 1}, "shares_within_0.3_eV_of_the_conduction_band_bottom_percent": {"Os 5d": 69, "Cl 3p": 29, "the rest": 2}, "shares_of_the_highest_filled_state_percent": {"Os 5d": 62, "Cl 3p": 37, "the rest": 1}, "shares_of_the_lowest_empty_state_percent": {"Os 5d": 69, "Cl 3p": 30, "the rest": 1}}, "structure": {"cell": {"a": 9.992, "c": 20.4}, "sites": [["Os", "18h", 0.0838, 0.9162, 0.2724], ["Cl", "18h", 0.1067, 0.8933, 0.1631], ["Cl", "18h", 0.1063, 0.8937, 0.389], ["Cl", "18h", 0.1566, 0.8434, 0.7261]], "relaxed_in": "r²SCAN+rVV10", "starting_structure": "a guess, made by putting other elements into another crystal's structure, and relaxing or resizing it with learned potentials"}, "ground_state": {"method": "r²SCAN+rVV10", "program": "our DFT code", "energy_above_hull_meV_per_atom": 39, "magnetic_order": "antiferromagnetic", "kind_of_order_is_decided_in_this_method": false}, "notes_on_the_results": {"notes": ["The remaining notes are on the crystal's structure and ground state.", "The magnetic order is undecided, since the lowest states are too close to rank with confidence.", "The gap depends on the order: in r²SCAN+rVV10 and on the same k-points, another state, with a net moment of 0.3 μB per formula unit, has a gap that is 0.08 eV narrower.", "In its magnetic order, a distortion shifts atoms by up to 0.02 Å, which is averaged out in the structure that is given.", "Spin–orbit coupling takes the ground state's largest spin moment from 0.56 to 0.31 μB."]}, "run_times": {"this_property": ["Our DFT code, r²SCAN+rVV10 single point with density of states (24 atoms, 4×4×4 k-mesh, 7×7×7 k-mesh for the density of states, spin-polarised): 18 min on 16 vCPUs (Intel Xeon)."]}}